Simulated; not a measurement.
{"formula": "SrBiCuS3", "space_group": "Pnma", "property": "elastic stiffness", "method": {"name": "r²SCAN, from the stresses under strains of about 1% with the atoms relaxed, at 0 K", "program": "dft", "known_error": "In our tests of r²SCAN on semiconductors and insulators without moments, the bulk modulus was typically 6% from the measured one (167 crystals), and the shear modulus 4%, mostly too high (57)."}, "notes": ["The constants are the independent ones, in Voigt's notation, with x along a and y in the plane of a and b.", "The first three moduli are a polycrystal's, as Hill's means of Reuss's and Voigt's bounds, and they give the sound speeds and the Debye temperature. The hydrostatic bulk modulus is a single crystal's, in the limit of zero pressure. The minimum conductivity is Cahill's estimate of what vibrations alone would carry in the same solid fully disordered, at high temperature, and isn't the crystal's.", "An elastically stable crystal can still have unstable vibrations.", "The values leave out spin–orbit coupling.", "The remaining notes are on the crystal's structure and ground state.", "r²SCAN puts Cu's and Ag's filled d levels too high, so such a compound's gap is typically 0.6 to 1.1 eV too narrow, and can close.", "With spin–orbit coupling a gap in r²SCAN is usually too narrow, so it needn't be nearer the real one than the gap without."], "values": {"bulk_modulus_GPa": 52.1, "shear_modulus_GPa": 28.9, "young_modulus_GPa": 73.1, "poisson_ratio": 0.27, "elastically_stable": true, "elastic_constants_GPa": {"C11": 72.2, "C12": 29.1, "C13": 36.0, "C22": 122, "C23": 40.1, "C33": 75.1, "C44": 32.4, "C55": 32.9, "C66": 29.1}, "density_g_per_cm3": 5.62, "hydrostatic_bulk_modulus_GPa": 50.9, "bulk_modulus_bounds_GPa": [50.9, 53.3], "shear_modulus_bounds_GPa": [27.9, 29.8], "universal_anisotropy_index": 0.38, "bulk_over_shear_modulus": 1.8, "young_moduli_along_x_y_z_GPa": [54.0, 98.4, 51.2], "linear_compressibilities_along_x_y_z_per_TPa": [8.8, 3.78, 7.08], "longitudinal_sound_speed_km_per_s": 4.01, "transverse_sound_speed_km_per_s": 2.26, "mean_sound_speed_km_per_s": 2.52, "debye_temperature_K": 266, "minimum_lattice_thermal_conductivity_W_per_m_K": 0.6}, "structure": {"cell": {"a": 11.722, "b": 4.022, "c": 11.429}, "sites": [["Sr", "4c", 0.1771, 0.25, 0.0048], ["Bi", "4c", 0.4824, 0.25, 0.8135], ["Cu", "4c", 0.2676, 0.25, 0.2831], ["S", "4c", 0.1261, 0.25, 0.443], ["S", "4c", 0.2869, 0.25, 0.6989], ["S", "4c", 0.4515, 0.25, 0.354]], "relaxed_in": "r²SCAN", "starting_structure": "a guess, made by putting other elements into another crystal's structure, and relaxing or resizing it with learned potentials"}, "ground_state": {"method": "r²SCAN", "program": "dft", "energy_above_hull_meV_per_atom": 0, "magnetic_order": "none"}, "run_times": {"this_property": ["r²SCAN relaxation in a fixed cell for the elastic constants, 7 runs (24 atoms, 40 k-points): from 22 s (5 steps) to 47 s (8 steps) on 16 vCPUs (AMD EPYC), summing to 4.1 min."]}}